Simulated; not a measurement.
{"material": "Fd-3m HfW₂(100) on Cmcm InPO₄(011)", "family": "metals on semiconductors and insulators", "design": {"substrate": "InPO4", "film": "HfW2", "fit": 1}, "method": "One abrupt interface between two stoichiometric slabs in vacuum, at 0 K, with the film strained to the substrate. Indices are on the axes of each space group's standard setting. Each crystal was relaxed beforehand in r²SCAN+rVV10 in VASP. The learned potential PET-MAD ranked its faces and endings, and with D3 chose the arrangement, and but for magnetic metals and some other magnets set the film's thinning and inner displacements and each slab's far face, which DFT holds as they are. r²SCAN+rVV10 in our DFT code (PAW, 480 eV, dipole correction) relaxed up to 6 Å on each side of the interface, and the same atoms of each slab alone, for up to three pairs of endings. The values are those of the pair with the highest work of separation less the cost of its two cuts, which is the potential's less what the bare slabs gain in DFT. Band edges are those of the unstrained bulk crystals in HSE06, plus any spin–orbit shift from r²SCAN in VASP, lined up by the atoms' potentials in each slab's middle, and followed to the interface along any field there.", "check_against_measurements": {"summary": "The barriers were compared with published measurements on 249 pairs, whatever face was measured and with a pair's two barriers related by its measured gap, and were 0.45 eV off for electrons and 0.53 for holes (root mean square), with the largest misses on wide gaps. Their differences between two substrates under one metal beat predicting none, though for electrons only narrowly without the gaps of over 5 eV, but those between two metals on one substrate didn't: they were 0.44 eV off against 0.38, though 70% of those measured at 0.2 eV or more had the right sign. The works were compared with those of 62 pairs, mostly from liquid drops on ceramics or glass and then raised by 28% (the median by which the solid metals' calculated surface energies exceed their liquids' measured surface tensions), and were 0.76 J/m² too high on average, most of all on nitrides, SiC and diamond, and their differences were worse than predicting none (1.04 against 0.54 J/m²). The dipole is unchecked. Where two metals' barriers were calculated to differ by 0.65 eV or more, the measured difference was typically a third of that, so a ranking of metals is the calculation's, and may not hold in real contacts. The 25 electron barriers that were calculated at 0.6 eV or less, with 1.5 eV or more for holes, were 0.5 eV too low on average. About a fifth of the library was added after this comparison: most of its magnets, ordered alloys and semimetals, every crystal of over 24 atoms, and those with Pr, Nd or a noble gas. Eleven electron barriers with those metals, seven of them Cr's, were then 0.77 eV off, or 0.43 without Cr on BN, which was 2.2 eV too low. Three more were stopped unfinished.", "properties": {"electron barrier": {"bar": "missed, with an error in a change of substrate of 0.63 eV, against a bar of 0.40 and 1.31 for predicting no change", "least_change_taken_as_resolved": "0.65 eV"}, "hole barrier": {"bar": "missed, with an error in a change of substrate of 0.80 eV, against a bar of 0.40 and 1.71 for predicting no change", "least_change_taken_as_resolved": "0.8 eV"}}, "failed": {"a barrier's change between two metals on one substrate": "an error of 0.44 eV, against a bar of 0.40 and 0.38 for predicting no change", "work of separation": "an error in a change of 1.04 J/m², against a bar of 0.45 and 0.54 for predicting no change"}}, "known_limit": "Against measurements of liquid metals on crystals with a gap, this method's works of separation did worse than predicting no change. They are those of ideal, clean faces, and can be many times the measured ones, above all on diamond, SiC and nitrides.", "warnings": ["Nothing tests how far the two crystals would react in time, or whether this interface could be grown. Other faces, endings or oxygen contents can give very different values."], "caution": "Some of these results are doubtful; see the notes after them.", "substrate": {"formula": "InPO4", "space_group": "Cmcm", "lattice_lengths_A": [5.329, 7.944, 6.783], "face": "(011)", "cells_in_the_ending": 1, "outer_planes_before_relaxing": "O₄, P at 0.6 Å, In₂ at 1.1 Å, P at 1.7 Å", "on_the_relaxed_bare_face": "each element's outermost atom lies at a depth of 0.0 Å for O, 0.9 Å for P and 1.4 Å for In", "hse06_gap_eV": 4.53, "r2scan_rvv10_gap_without_spin_orbit_coupling_eV": 3.34, "spin_orbit_coupling_included": true, "bare_ionisation_energy_eV": 9.24, "bare_electron_affinity_eV": 4.71}, "film": {"formula": "HfW2", "space_group": "Fd-3m", "lattice_lengths_A": [7.558, 7.558, 7.558], "face": "(100)", "cells_in_the_ending": 1, "outer_planes_before_relaxing": "Hf, W₂ at 0.9 Å, Hf at 1.9 Å, W₂ at 2.8 Å", "on_the_relaxed_bare_face": "each element's outermost atom lies at a depth of 0.0 Å for Hf and 0.7 Å for W", "note": "The lattice lengths are the unstrained crystal's, and the bare levels the strained film's.", "bare_work_function_eV": 4.01}, "fit": "2 cells of HfW₂(100) on 1 of InPO₄(011), with [011] along [100], in 55.7 Å² and 126 atoms; the film is strained by −0.3% and −2.3% in the plane and +1.3% along its normal", "values": {"electron_barrier_eV": 0.69, "hole_barrier_eV": 3.84, "work_of_separation_J_per_m2": 2.93, "shortest_distance_across_A": 2.04, "interface_dipole_eV": -1.39}, "standard_errors": {}, "definitions": {"electron_barrier_eV": "The substrate's conduction edge less the Fermi level.", "hole_barrier_eV": "The Fermi level less the substrate's valence edge.", "work_of_separation_J_per_m2": "The energy to part the interface into two relaxed slabs, with the film still strained.", "shortest_distance_across_A": "The shortest distance between an atom of the substrate and one of the film.", "interface_dipole_eV": "How far joining raises the film's levels against the substrate's, from where a common vacuum level puts them."}, "search": ["the learned potential PET-MAD, with D3's dispersion, relaxed 32 placings of 2 pairs of endings, and has a work of separation of 2.69 J/m² for this one", "InPO₄ ends, before relaxing and in one cell of its face, in O₄, P at 0.6 Å, In₂ at 1.1 Å, P at 1.7 Å", "HfW₂ ends, before relaxing and in one cell of its face, in Hf, W₂ at 0.9 Å, Hf at 1.9 Å, W₂ at 2.8 Å"], "other_endings": ["in the same DFT with HfW₂ ending in W₂, Hf at 0.9 Å, W₂ at 1.9 Å, Hf at 2.8 Å, which ranks 0.64 J/m² behind: electron barrier 1.21 eV, hole barrier 3.31 eV, dipole −1.74 eV and work of separation 2.28 J/m², with a bare work function of 4.19 eV for HfW₂ and W–O nearest across (its joined cell's furthest atom, of O, moved 1.09 Å; less sure, for a rearranged bare slab)"], "bonding": "shortest distance across 2.04 Å (Hf–O, the film's atom first); contacts within 1.17 times their covalent radii and 0.7 Å of both atoms' shortest: Hf–O 9.0 per nm² at 2.04–2.30 Å, W–O 3.6 per nm² at 2.21–2.23 Å, W–In 3.6 per nm² at 2.64–2.82 Å", "structure": {"cell_A": [[5.329, 0.0, 0.0], [0.0, 10.446, 0.0], [0.0, 0.0, 44.8]], "symbols": "O O O O P In In P O O O O O O O O P In In P O O O O O O O O P In In P O O O O O O O O P In In P O O O O O O O O P In In P O O O O O O O O P In In P O O O O O O O O P In In P O O O O W W Hf W W Hf W W Hf W W Hf W W Hf W W Hf W W Hf W W Hf W W Hf W W Hf W W Hf W W Hf W W Hf W W Hf", "substrate_atoms": 84, "positions_from_the_learned_potential_A": [[1.26, 1.24, 6.94], [4.07, 1.23, 6.94], [0.01, 9.51, 7.0], [5.33, 4.18, 6.78], [0.0, 0.57, 7.49], [2.67, 2.31, 8.0], [0.0, 7.88, 8.16], [0.0, 4.44, 8.22], [5.33, 0.65, 9.02], [5.32, 5.96, 8.65], [4.04, 3.84, 8.95], [1.3, 3.84, 8.95], [3.93, 8.65, 9.56], [1.4, 8.66, 9.56], [2.66, 6.53, 9.61], [2.66, 1.14, 9.72], [2.67, 7.94, 10.14], [0.0, 9.95, 10.7], [2.67, 4.65, 10.52], [2.66, 1.43, 11.2], [2.66, 8.18, 11.63], [2.66, 2.89, 11.6], [1.4, 0.75, 11.82], [3.93, 0.75, 11.82], [1.28, 5.57, 12.06], [4.05, 5.57, 12.06], [5.33, 3.45, 12.21], [0.0, 8.59, 12.28], [0.0, 4.89, 12.68], [2.66, 6.86, 13.22], [0.0, 1.64, 13.22], [0.0, 8.83, 13.77], [0.0, 5.13, 14.17], [0.0, 10.27, 14.24], [4.06, 8.14, 14.36], [1.27, 8.14, 14.36], [3.94, 2.56, 14.67], [1.39, 2.56, 14.67], [2.66, 0.43, 14.78], [2.66, 5.57, 14.86], [2.66, 1.87, 15.26], [0.0, 3.84, 15.8], [2.66, 9.06, 15.8], [2.66, 5.81, 16.35], [2.66, 2.11, 16.75], [2.66, 7.25, 16.82], [1.39, 5.12, 16.94], [3.94, 5.12, 16.94], [1.27, 9.98, 17.24], [4.06, 9.98, 17.24], [0.0, 7.86, 17.36], [0.0, 2.55, 17.44], [0.0, 9.29, 17.83], [2.66, 0.82, 18.38], [0.0, 6.04, 18.38], [0.0, 2.79, 18.93], [5.33, 9.5, 19.33], [0.02, 4.22, 19.42], [4.07, 2.08, 19.54], [1.26, 2.07, 19.53], [3.99, 6.94, 20.06], [1.39, 6.92, 20.01], [2.71, 4.83, 19.95], [2.63, 10.02, 19.98], [2.69, 6.23, 20.56], [0.08, 8.33, 21.08], [2.65, 2.99, 20.84], [2.74, 10.07, 21.48], [2.65, 6.26, 22.08], [2.51, 1.13, 22.0], [1.68, 9.2, 22.12], [4.13, 9.73, 22.0], [1.3, 3.65, 22.37], [4.03, 3.54, 22.42], [0.07, 2.07, 23.9], [5.09, 7.5, 23.18], [0.03, 3.42, 23.17], [2.77, 5.16, 23.82], [2.83, 1.43, 24.04], [4.96, 8.37, 24.39], [5.31, 4.61, 24.15], [0.17, 9.79, 24.39], [3.5, 8.4, 24.98], [0.49, 7.66, 25.55], [0.23, 1.94, 38.02], [0.23, 9.6, 38.02], [2.89, 3.16, 37.16], [4.22, 0.55, 36.26], [1.57, 0.54, 36.26], [0.23, 3.16, 35.31], [2.89, 9.68, 34.34], [2.89, 1.85, 34.34], [0.22, 0.54, 33.4], [1.56, 3.16, 32.43], [4.22, 3.16, 32.43], [2.89, 0.54, 31.47], [0.22, 1.84, 30.51], [0.24, 9.68, 30.51], [2.88, 3.15, 29.59], [4.23, 0.53, 28.56], [1.55, 0.55, 28.58], [0.19, 3.18, 27.81], [2.98, 9.72, 26.67], [2.87, 1.91, 26.67], [0.22, 0.89, 25.72], [0.23, 7.16, 38.02], [0.23, 4.37, 38.02], [2.89, 8.38, 37.16], [4.22, 5.77, 36.26], [1.57, 5.77, 36.26], [0.23, 8.38, 35.31], [2.89, 4.46, 34.34], [2.89, 7.08, 34.34], [0.22, 5.77, 33.4], [1.56, 8.38, 32.43], [4.22, 8.38, 32.43], [2.89, 5.77, 31.47], [0.23, 7.08, 30.5], [0.21, 4.47, 30.52], [2.91, 8.38, 29.53], [4.19, 5.8, 28.57], [1.54, 5.76, 28.61], [0.3, 8.37, 27.7], [2.79, 4.47, 26.62], [2.93, 7.09, 26.66], [0.2, 5.61, 25.9]], "relaxed_positions_A": [[1.26, 1.24, 6.94], [4.07, 1.23, 6.94], [0.01, 9.51, 7.0], [5.33, 4.18, 6.78], [0.0, 0.57, 7.49], [2.67, 2.31, 8.0], [0.0, 7.88, 8.16], [0.0, 4.44, 8.22], [5.33, 0.65, 9.02], [5.32, 5.96, 8.65], [4.04, 3.84, 8.95], [1.3, 3.84, 8.95], [3.93, 8.65, 9.56], [1.4, 8.66, 9.56], [2.66, 6.53, 9.61], [2.66, 1.14, 9.72], [2.67, 7.94, 10.14], [0.0, 9.95, 10.7], [2.67, 4.65, 10.52], [2.66, 1.43, 11.2], [2.66, 8.18, 11.63], [2.66, 2.89, 11.6], [1.4, 0.75, 11.82], [3.93, 0.75, 11.82], [1.28, 5.57, 12.06], [4.05, 5.57, 12.06], [5.33, 3.45, 12.21], [0.0, 8.59, 12.28], [0.0, 4.89, 12.68], [2.66, 6.86, 13.22], [0.0, 1.64, 13.22], [0.0, 8.83, 13.77], [0.0, 5.13, 14.17], [0.0, 10.27, 14.24], [4.06, 8.14, 14.36], [1.27, 8.14, 14.36], [3.94, 2.56, 14.67], [1.39, 2.56, 14.67], [2.66, 0.43, 14.78], [2.66, 5.57, 14.86], [2.66, 1.87, 15.26], [0.0, 3.84, 15.8], [2.66, 9.06, 15.8], [2.66, 5.81, 16.35], [2.66, 2.11, 16.75], [2.66, 7.25, 16.82], [1.39, 5.12, 16.94], [3.94, 5.12, 16.94], [1.27, 9.98, 17.24], [4.06, 9.98, 17.24], [0.0, 7.86, 17.36], [0.0, 2.55, 17.44], [0.0, 9.29, 17.83], [2.66, 0.82, 18.38], [0.0, 6.04, 18.38], [0.0, 2.79, 18.93], [5.32, 9.5, 19.33], [0.02, 4.23, 19.41], [4.07, 2.08, 19.52], [1.26, 2.08, 19.51], [3.99, 6.95, 20.02], [1.4, 6.93, 19.97], [2.71, 4.83, 19.9], [2.62, 10.03, 19.98], [2.69, 6.23, 20.52], [0.09, 8.34, 21.11], [2.66, 3.0, 20.84], [2.75, 10.1, 21.48], [2.65, 6.26, 22.04], [2.49, 1.15, 21.98], [1.72, 9.18, 22.11], [4.16, 9.79, 21.95], [1.33, 3.67, 22.33], [4.07, 3.49, 22.35], [0.14, 2.1, 23.87], [5.06, 7.53, 23.14], [0.05, 3.44, 23.13], [2.77, 5.25, 23.85], [2.78, 1.67, 24.04], [4.93, 8.35, 24.39], [5.3, 4.67, 24.06], [0.13, 9.78, 24.42], [3.45, 8.35, 24.95], [0.44, 7.59, 25.52], [0.21, 1.89, 38.01], [0.22, 9.55, 38.0], [2.88, 3.11, 37.15], [4.21, 0.5, 36.25], [1.55, 0.49, 36.25], [0.21, 3.1, 35.3], [2.88, 9.63, 34.33], [2.88, 1.8, 34.33], [0.21, 0.49, 33.39], [1.54, 3.1, 32.41], [4.21, 3.1, 32.41], [2.88, 0.49, 31.46], [0.21, 1.79, 30.5], [0.22, 9.64, 30.5], [2.87, 3.1, 29.58], [4.22, 0.46, 28.56], [1.55, 0.49, 28.58], [0.2, 3.14, 27.8], [2.94, 9.69, 26.67], [2.87, 1.84, 26.67], [0.18, 0.91, 25.7], [0.21, 7.11, 38.01], [0.22, 4.32, 38.0], [2.88, 8.33, 37.15], [4.21, 5.72, 36.25], [1.55, 5.72, 36.25], [0.21, 8.33, 35.3], [2.88, 4.41, 34.33], [2.88, 7.02, 34.33], [0.21, 5.72, 33.39], [1.54, 8.33, 32.41], [4.21, 8.33, 32.41], [2.88, 5.72, 31.46], [0.21, 7.02, 30.51], [0.2, 4.42, 30.5], [2.89, 8.33, 29.53], [4.18, 5.76, 28.56], [1.55, 5.71, 28.59], [0.28, 8.31, 27.71], [2.81, 4.39, 26.54], [2.89, 7.03, 26.64], [0.18, 5.55, 25.9]], "largest_force_eV_per_A": 0.071}, "notes_on_the_results": {"warnings": ["The joined cell has rearranged, moving an atom of In in InPO₄ by 3.1 Å, and another search could end elsewhere.", "The crystals have begun to react or mix, and the values include that. These atoms have lost at least half of their shortest bonds to their own crystal, and are bonded to the other: 1 In of InPO₄ (from O to W).", "Alone, the slab of InPO₄ has rearranged, moving an atom of O by 1.5 Å, much as in the joined cell. Its bare levels are that slab's, and the work is measured against it."]}, "run_times": ["structure search with the learned potential PET-MAD and D3 (126 atoms): 381 s on 16 vCPUs (Intel Xeon).", "r²SCAN+rVV10 potentials and edges of a bulk crystal in our DFT code (12 atoms): 8 s on 16 vCPUs (AMD EPYC).", "HSE06 band edges of a bulk crystal in our DFT code (12 atoms): 18 s on 16 vCPUs (AMD EPYC).", "r²SCAN+rVV10 relaxation of a slab in our DFT code, 5 runs (42 to 126 atoms): 77 to 934 s each on 16 vCPUs (Intel Xeon).", "r²SCAN+rVV10 single point of a slab in our DFT code, 5 runs (42 to 126 atoms): 101 to 709 s each on 16 vCPUs (Intel Xeon)."]}